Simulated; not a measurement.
{"property": "nucleation of a metal on a surface: a small cluster, flat against heaped", "metal": "Cu", "atoms": 3, "substrate": "4H-SiC(0001), with one H on each top Si atom", "series": ["Cu clusters on 4H-SiC(0001), with one H on each top Si atom, by the number of atoms", "Clusters of 3 atoms on 4H-SiC(0001), with one H on each top Si atom, by the metal", "Clusters of 3 Cu atoms, by the substrate"], "slab": "The slab was cut from the bulk crystal, with 4 bilayers and an H-capped back. The lowest bilayer and its H are held. Its cell has 120 atoms. It ends on a hexagonally stacked bilayer, which is one of this polytype's two sorts of terrace.", "method": "Plane-wave PAW DFT, with a dipole correction, a 2×2 k-mesh and 0.03 eV of Gaussian smearing, from which the energies are extrapolated to none. r²SCAN+rVV10 (cutoff 510 eV) chose the structures. PBEsol (510 eV) and rev-vdW-DF2 (510 eV) relaxed those again wherever they give a value, with no wider search. All are on r²SCAN+rVV10's lattice. In the DFT code each final energy had a search for lower electronic states with collinear spins, which doesn't try every magnetic order. There is no spin–orbit, zero-point or thermal term, and no vibrations were calculated. The free atom is in each method's lowest state, which needn't be the real atom's.", "search": "The learned potentials PET-MAD-S v1.6.0 and PET-OMat-S v1.0.0 (with D3) and a third one relaxed 370 random, grown and altered starts, and any that split or came within 4.3 Å of its periodic image was dropped. r²SCAN+rVV10 at 450 eV on a 1×1 k-mesh shifted off Γ began to relax 20 of their low structures, and went on with 7, of which 3 had the full settings. A potential also chose some of the relaxations' steps, but every structure here ends on DFT's own forces (at most 0.06 eV/Å, or 0.08 in the other relaxed methods). In PBEsol the lone adatom is a lower one, at another site or spin than the one that is printed, from a separate search for its diffusion in the same cell. The clusters had no such search, so that is left out of the agreement on the binding's sign.", "definitions": "A cluster is heaped if an atom sits on top of others, or stands over 1.2 Å above one and clearly further from the slab, so an upright one counts. Any other is called flat, and can be tilted, puckered or even three-dimensional. Either may be a saddle. One under which a bond of the slab has parted counts apart, as reacted. Reactions, alloying and defects weren't searched for. But for their difference, the energies are of the lower of flat and heaped, and a positive binding is a gain.", "known_errors": "This method missed our own marks against measurements. In r²SCAN+rVV10, dimers' binding on metals had a median error of 47% (0.09 eV; always guessing the measured median gives 34%), too strong in 6 of 14, with the right sign in 10 of 11 changes over 0.1 eV. Lone atoms' binding, nearly all on metals, had a median error of 26% (0.53 eV; always guessing the measured median gives 15%), too strong in 21 of 26, with the right sign in 48 of 62 changes over 0.1 eV. Whether the flat cluster of six is the lower gave the observed wetting in 50 of 59 pairs, and wrongly said 'wets' in 9 and 'does not wet' in 0, while guessing that metals alone are wetted gets 50. No nitride, silica or passivated face was among these. A search of twice the effort from another seed, on 25 random pairs of this sort, ended over 0.1 eV lower for 8 of 129 structures and as much higher for 1 (by at most 1.2 eV, or 11% of that one's binding against free atoms). It found 6 forms that the first hadn't, and missed 3. With a denser mesh (and a metal one layer thicker) or a wider sheet, the binding per atom of 12 clusters of four against free atoms moved by at most 0.09 eV (2%). Heaped less flat moved by at most 0.11 eV (10% of its mean size), but for one case whose new search missed the lowest heap, by 2.0 eV.", "doubts": ["Some of these results are doubtful; see the notes after them."], "energies_eV": {"heaped less flat, for the whole cluster (positive if flat is lower)": {"r²SCAN+rVV10": -0.33, "rev-vdW-DF2": -0.55}, "binding per atom, against lone adatoms": {"r²SCAN+rVV10": 1.15, "PBEsol": 0.8, "rev-vdW-DF2": 1.12}, "binding of the last atom, against a lone adatom": {"r²SCAN+rVV10": 1.65, "PBEsol": 1.25, "rev-vdW-DF2": 1.39}, "energy per atom over the bulk metal": {"r²SCAN+rVV10": 2.24, "PBEsol": 2.08, "rev-vdW-DF2": 1.98}, "binding per atom, against free atoms": {"r²SCAN+rVV10": 1.9, "PBEsol": 1.99, "rev-vdW-DF2": 1.62}}, "agreement_on_the_sign": {"heaped less flat, for the whole cluster (positive if flat is lower)": "all 2 methods agree", "binding per atom, against lone adatoms": "all 2 methods agree"}, "changes_of_form": ["In PBEsol the flat cluster reacted with the surface."], "reacted_over_the_lowest_intact_in_r²SCAN+rVV10_eV": -0.86, "structures_in_r²SCAN+rVV10": {"surface_cell_ang": [[10.65, 0.0], [-5.33, 9.22]], "flat": {"shape": "planar", "raised_atoms": 0, "distances_between_neighbours_ang": [2.27, 2.27, 2.27], "each_atom's_nearest_in_the_slab_ang": ["H 1.52, Si 2.31", "H 1.52, Si 2.31", "H 1.51, Si 2.30"], "heights_over_the_clean_slab's_highest_atom_but_H_ang": [2.32, 2.29, 2.33], "largest_move_of_a_slab_atom_but_H_ang": 0.07, "bader_charge_e": -0.03, "atoms'_Hirshfeld_moments_muB": [-0.2, -0.1, -0.2], "moment_of_the_cell_muB": -1.0, "highest_filled_and_lowest_empty_level_on_the_mesh_from_the_vacuum_eV": [-3.92, -3.49], "binding_within_the_cluster_lifted_off_and_frozen_eV": 3.94, "binding_of_that_frozen_cluster_to_the_slab_eV": 1.42, "distance_to_its_periodic_image_ang": 8.8, "atoms_from_its_middle_ang": ["Cu -0.66 1.13 0.01", "Cu -0.65 -1.13 -0.03", "Cu 1.31 0.00 0.02"], "nearest_slab_atoms_ang": ["H 2.64 0.01 -0.70", "H -1.33 2.28 -0.72", "H -1.33 -2.29 -0.75", "Si 1.73 -0.04 -2.25", "Si -0.92 1.50 -2.25", "Si -0.93 -1.58 -2.27", "H 1.75 3.07 -0.82", "H 1.75 -3.14 -0.82", "H -3.62 -0.04 -0.82", "C 0.85 -1.59 -2.90", "C -1.83 -0.04 -2.90", "C 0.86 1.51 -2.90"]}, "heaped": {"shape": "planar", "raised_atoms": 1, "distances_between_neighbours_ang": [2.27, 2.31, 2.31], "each_atom's_nearest_in_the_slab_ang": ["H 1.53, Si 2.30", "H 1.53, Si 2.30", "H 3.71"], "heights_over_the_clean_slab's_highest_atom_but_H_ang": [2.31, 2.31, 4.31], "largest_move_of_a_slab_atom_but_H_ang": 0.05, "bader_charge_e": 0.01, "atoms'_Hirshfeld_moments_muB": [-0.1, -0.1, -0.3], "moment_of_the_cell_muB": -1.0, "highest_filled_and_lowest_empty_level_on_the_mesh_from_the_vacuum_eV": [-4.0, -3.44], "binding_within_the_cluster_lifted_off_and_frozen_eV": 3.96, "binding_of_that_frozen_cluster_to_the_slab_eV": 1.73, "distance_to_its_periodic_image_ang": 8.8, "atoms_from_its_middle_ang": ["Cu 0.95 -0.62 -0.67", "Cu -1.02 0.51 -0.67", "Cu 0.07 0.11 1.33"], "nearest_slab_atoms_ang": ["H -2.23 1.03 -1.44", "H 2.01 -1.41 -1.44", "Si -1.36 0.74 -2.93", "Si 1.32 -0.81 -2.93", "H -1.37 -2.37 -1.47", "H 1.33 2.29 -1.48", "C 0.44 0.76 -3.58"]}, "reacted": {"shape": "a line", "distances_between_neighbours_ang": [2.25, 2.26], "each_atom's_nearest_in_the_slab_ang": ["H 1.64, Si 2.32", "H 1.71, H 1.71, C 2.48, Si 2.51, Si 2.51, Si 2.60", "H 1.64, H 1.71, H 1.72, Si 2.62, Si 2.63, Si 2.99, C 3.00"], "heights_over_the_clean_slab's_highest_atom_but_H_ang": [2.52, 1.83, 2.08], "slab_bonds_parted": {"H–Si": 1}, "largest_move_of_a_slab_atom_but_H_ang": 0.21, "bader_charge_e": 0.51, "atoms'_Hirshfeld_moments_muB": [-0.3, -0.2, -0.1], "moment_of_the_cell_muB": -1.0, "highest_filled_and_lowest_empty_level_on_the_mesh_from_the_vacuum_eV": [-4.2, -3.79], "distance_to_its_periodic_image_ang": 6.3, "atoms_from_its_middle_ang": ["Cu 0.02 0.00 0.38", "Cu 2.17 0.00 -0.31", "Cu -2.19 0.00 -0.06"], "nearest_slab_atoms_ang": ["H -1.31 0.00 1.33", "H -2.66 1.55 -0.63", "H 2.94 -1.50 -0.63", "H 2.93 1.50 -0.63", "H -2.65 -1.55 -0.63", "Si 0.14 0.00 -1.94", "C 1.93 0.00 -2.78", "Si 2.84 -1.53 -2.20", "Si 2.84 1.52 -2.20", "Si -2.50 1.52 -2.18", "Si -2.50 -1.52 -2.18", "C -3.40 0.00 -2.81", "H -5.13 0.00 -0.68", "H 0.16 -3.10 -0.64", "H 0.16 3.10 -0.64"]}}, "lone_adatom": {"binding_against_the_free_atom_eV": {"PBEsol": 1.19, "rev-vdW-DF2": 0.5}, "in_r²SCAN+rVV10": {"each_atom's_nearest_in_the_slab_ang": ["H 1.85, H 1.85, H 1.85"], "heights_over_the_clean_slab's_highest_atom_but_H_ang": [2.26], "largest_move_of_a_slab_atom_but_H_ang": 0.01, "bader_charge_e": 0.08, "atoms'_Hirshfeld_moments_muB": [0.6], "moment_of_the_cell_muB": 1.0, "highest_filled_and_lowest_empty_level_on_the_mesh_from_the_vacuum_eV": [-3.99, -3.72]}}, "free_atom's_unpaired_electrons": {"r²SCAN+rVV10": 1.0, "PBEsol": 1.0, "rev-vdW-DF2": 1.0, "HSE06+D3(BJ)": 1.0}, "bulk_metal_cohesive_energy_eV": {"r²SCAN+rVV10": 4.14, "PBEsol": 4.08, "rev-vdW-DF2": 3.6}, "clean_slab_in_r²SCAN+rVV10": {"band_edges_from_the_vacuum_on_a_3x3_mesh_through_Gamma_eV": [-6.13, -3.29]}, "other_runs": "Those of the lone adatom, the clean slab and the other references are in this pair's record of two atoms, and each smaller cluster's in its own.", "notes_on_the_results": {"doubts": ["With 2 and 3 Cu a reacted structure lies lower in r²SCAN+rVV10, so the intact ones that the energies use are only metastable."]}, "run_times": ["relaxations with a learned potential, and not DFT, 3 runs (123 atoms): 1 to 14 s each on one shared H100.", "search for a cluster's structures on the learned potential PET-MAD-S v1.6.0 (123 atoms): 570 s on 8 vCPUs (AMD EPYC).", "search for a cluster's structures on the learned potential PET-OMat-S v1.0.0 (123 atoms): 713 s on 8 vCPUs (AMD EPYC).", "r²SCAN+rVV10 points of a first look at a cluster (first steps chosen on PET-MAD-S v1.6.0, corrected to them), in the DFT code, 9 runs (123 atoms): 107 to 257 s each on 8 vCPUs (AMD EPYC, Intel Xeon).", "r²SCAN+rVV10 points of a first look at a cluster (first steps chosen on PET-OMat-S v1.0.0, corrected to them), in the DFT code, 7 runs (123 atoms): 93 to 249 s each on 8 vCPUs (AMD EPYC, Intel Xeon).", "r²SCAN+rVV10 points of a first look at a cluster, in the DFT code, 4 runs (123 atoms): 62 to 146 s each on 8 vCPUs (AMD EPYC, Intel Xeon).", "r²SCAN+rVV10 points that relax a cluster (first steps chosen on PET-OMat-S v1.0.0, corrected to them), in the DFT code, 4 runs (123 atoms): 45 to 167 s each on 8 vCPUs (AMD EPYC, Intel Xeon).", "r²SCAN+rVV10 points that relax a cluster (first steps chosen on PET-MAD-S v1.6.0, corrected to them), in the DFT code, 3 runs (123 atoms): 247 to 409 s each on 8 vCPUs (AMD EPYC, Intel Xeon).", "r²SCAN+rVV10 points that relax a cluster, with the search for lower states (first steps chosen on PET-OMat-S v1.0.0, corrected to them), in the DFT code, 2 runs (123 atoms): 180 to 391 s each on 16 vCPUs (AMD EPYC).", "r²SCAN+rVV10 points that relax a cluster, with the search for lower states (first steps chosen on PET-MAD-S v1.6.0, corrected to them), in the DFT code (123 atoms): 166 s on 16 vCPUs (AMD EPYC).", "PBEsol points that relax a cluster, with the search for lower states (first steps chosen on PET-OMat-S v1.0.0, corrected to them), in the DFT code (123 atoms): 166 s on 16 vCPUs (AMD EPYC).", "rev-vdW-DF2 points that relax a cluster, with the search for lower states (first steps chosen on PET-OMat-S v1.0.0, corrected to them), in the DFT code (123 atoms): 183 s on 16 vCPUs (AMD EPYC).", "r²SCAN+rVV10 single points of a cluster lifted off its slab, with the search for lower states, in the DFT code, 2 runs (3 atoms): 59 to 98 s each on 8 vCPUs (AMD EPYC).", "PBEsol points that relax a cluster, with the search for lower states (first steps chosen on PET-MAD-S v1.6.0, corrected to them), in the DFT code (123 atoms): 299 s on 16 vCPUs (Intel Xeon).", "rev-vdW-DF2 points that relax a cluster, with the search for lower states (first steps chosen on PET-MAD-S v1.6.0, corrected to them), in the DFT code (123 atoms): 405 s on 16 vCPUs (Intel Xeon)."]}